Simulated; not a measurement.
{"property": "how strain changes a point defect's energies", "host": "In0.5Ga0.5As ordered in (001) planes", "formula": "InGaAs2", "defect": "Sn on a site of In paired with a vacancy of In", "symbol": "Sn_In–v_In", "method": "Plane-wave PAW DFT, in a supercell of 256 sites with one k-point away from Γ, Gaussian smearing of 0.01 eV and no symmetry, at 0 K and without vibrations, dispersion or spin–orbit coupling. Each charge starts from its own lowest site, structure and spin, which a search of many sites, rebonded shapes and random moves had found in r²SCAN and HSE06, without strain and with an older build. Other low shapes or spins were tried again here, and any that came lower was taken. HSE06 relaxed the atoms to 0.005 eV/Å without strain, and to 0.01 at each strain of the series. DD-r²SCAN and r²SCAN each moved the atoms again, without strain. Each method has its own lattice and elastic constants, and its cutoff's middle is 390 eV in HSE06, 450 eV in DD-r²SCAN and 450 eV in r²SCAN. DD-r²SCAN is a dielectric-dependent global hybrid on r²SCAN, whose 8.0% of exact exchange is the inverse of r²SCAN's optical permittivity. Each relaxed cell was searched for lower electronic states, with an open shell's net spin held. A strained one starts from the unstrained structure and magnetic order, so another form may come lower under strain. Dipoles come from the stress less the perfect supercell's, averaged over the defect's own symmetry. Charged formation energies have Kumagai and Oba's correction, with r²SCAN's static permittivity and its slope in the strain. Their dipoles take the band edge's own slope, in place of the program's estimated offset.", "known_error": "Against measurements, and as a share of their mean size, HSE06 missed the volumes of 12 dopants in Si, Ge, GaAs and diamond by 20% on average, the pressure shifts of 16 levels in Si, Ge, GaAs and InP by 19%, and the traceless dipoles of 6 defects in Si and diamond by 26%, with every clear sign right. Most of those levels' shifts are largely the band's own. No other host was checked, and so no oxide or nitride.", "definitions": "Strain and stress are positive in tension. The conventional cell's a lies along x and its b in the plane of x and y, and tensors are listed as xx, yy, zz, yz, xz and xy. The elastic dipole is minus the formation energy's slope in the strain, with the atoms' chemical potentials fixed. The relaxation volume is that energy's slope in the pressure, where 1 Å³ is 6.24 meV/GPa. It's the crystal's change of volume at a fixed number of sites. An atom's listed neighbours are only its nearest, and may leave out bonds that are over about a tenth longer. So these volumes and the series leave out the new site that a vacancy's atom may take elsewhere, which its formation volume and enthalpy would include. This ordered cell's [1 0 0] is zinc blende's [1 1 0]. A charged defect's values depend on where its electrons go, and have the Fermi level tied to the valence band's top unless they name the conduction band. Where a strain splits either edge, dipoles and slopes take its mean, while the series takes the highest valence state and the lowest conduction one. Under biaxial strain the crystal is a film on the named plane with a free face, and under uniaxial stress a bar along the named direction with free sides, both by linear elasticity. Slopes are for the printed orientation under each equivalent plane or direction. The series takes at each sign the one that lowers the energy most, as if the defect could turn. Each charge is oriented and turned by itself, so the difference of two charges' printed slopes needn't be a level's. The values hold only for the printed form and its copies under the host's symmetry. Any form on an unlike site or along an unlike bond wasn't strained, though it can lie close in energy and have slopes of the other sign.", "notes": ["At the charge 0: Another spin lay close in the search, so the spin is uncertain.", "At a biaxial strain of +2% in HSE06, the charge -1 may have changed its form, as an atom moved 0.35 Å, its spin moved and its energy is 33 meV lower than the stresses account for."], "host_crystal": {"space_group": "P-4m2", "a_b_c_Å": {"HSE06": [4.16, 4.16, 5.926], "DD-r²SCAN": [4.144, 4.144, 5.91], "r²SCAN": [4.153, 4.153, 5.922]}, "volume_per_atom_Å3": {"HSE06": 25.64, "DD-r²SCAN": 25.38, "r²SCAN": 25.54}, "bulk_modulus_GPa": {"HSE06": 64, "DD-r²SCAN": 66, "r²SCAN": 64}, "elastic_constants_in_HSE06_GPa": {"C11": 119, "C12": 24, "C13": 47, "C33": 100, "C44": 47, "C66": 25}, "band_gap_eV": {"HSE06": 0.61, "DD-r²SCAN": 0.67, "r²SCAN": 0.3}, "gap_under_pressure_meV_per_GPa": {"HSE06": 103.9, "DD-r²SCAN": 99.5, "r²SCAN": 96.0}, "dipole_to_add_per_unit_charge_for_the_conduction_band_in_HSE06_eV": [5.9, 5.9, 8.3, 0.0, 0.0, 0.0]}, "states": [{"charge": 0, "net_spin_μB": 2, "structure_in_HSE06": {"point_group_within_0.04_Å": "m", "in_words": "One Sn has 4 As at 2.62 to 2.65 Å, and lies 0.17 Å from a site of In, which in the perfect crystal has 4 neighbours at a mean 2.62 Å. A site of In, which in the perfect crystal has 4 neighbours at a mean 2.62 Å, is empty, with 3 As at 2.27 to 2.29 Å and 1 As at 2.62 Å from its middle. The host's other largest moves are As by 0.37 Å, As by 0.37 Å and As by 0.35 Å. The largest moments, in μB, are 0.58 on As, 0.28 on As and 0.28 on As.", "nearest_atoms_Å": ["Sn 0.00 2.00 0.04", "As 0.00 -0.24 1.40", "As 1.72 -2.04 -1.54", "As -1.72 -2.04 -1.54", "As 0.00 -4.05 1.59", "As 2.05 2.12 -1.61", "As -2.05 2.12 -1.61", "As 0.00 4.18 1.54"]}, "Bader_charges_and_volumes_in_HSE06": "Sn +0.82 e and 25.0 Å³; the perfect host's As -0.83 e and 31.3 Å³; the perfect host's Ga +0.83 e and 17.1 Å³; the perfect host's In +0.84 e and 22.9 Å³", "elastic_dipole_eV": {"HSE06": [-12.5, -7.7, -5.2, 1.4, 0.0, 0.0], "DD-r²SCAN": [-12.7, -8.3, -5.4, 1.5, 0.0, 0.0], "r²SCAN": [-12.5, -9.1, -5.8, 1.5, 0.0, 0.0]}, "relaxation_volume_Å3": {"HSE06": -21.5, "DD-r²SCAN": -21.6, "r²SCAN": -23.2}, "slopes_of_the_formation_energy": {"meV_per_%_of_biaxial_strain": {"(0 0 1)": {"HSE06": 153, "DD-r²SCAN": 158, "r²SCAN": 161}}, "meV_per_%_of_strain_under_uniaxial_stress": {"[1 0 0]": {"HSE06": 100, "DD-r²SCAN": 99, "r²SCAN": 96}, "[0 1 0]": {"HSE06": 51, "DD-r²SCAN": 56, "r²SCAN": 62}}}}, {"charge": -1, "net_spin_μB": 1, "structure_in_HSE06": {"point_group_within_0.04_Å": "m", "in_words": "One Sn has 4 As at 2.61 to 2.64 Å, and lies 0.15 Å from a site of In, which in the perfect crystal has 4 neighbours at a mean 2.62 Å. A site of In, which in the perfect crystal has 4 neighbours at a mean 2.62 Å, is empty, with 4 As at 2.26 to 2.29 Å from its middle. The host's other largest moves are As by 0.38 Å, As by 0.38 Å, As by 0.37 Å and As by 0.37 Å. The largest moments, in μB, are 0.27 on As and 0.25 on As.", "nearest_atoms_Å": ["Sn 0.00 -2.02 0.04", "As 0.00 3.76 1.39", "As 0.00 0.24 1.35", "As -1.71 2.04 -1.55", "As 1.72 2.04 -1.55", "As 0.00 -4.20 1.54", "As 2.05 -2.11 -1.62", "As -2.04 -2.11 -1.62"]}, "Bader_charges_and_volumes_in_HSE06": "Sn +0.81 e and 25.1 Å³", "elastic_dipole_eV": {"HSE06": [-17.1, -8.9, -5.9, 0.2, 0.0, 0.0], "DD-r²SCAN": [-17.2, -8.8, -6.0, 0.2, 0.0, 0.0], "r²SCAN": [-16.7, -8.9, -6.1, 0.2, 0.0, 0.0]}, "relaxation_volume_Å3": {"HSE06": -26.9, "DD-r²SCAN": -26.1, "r²SCAN": -26.7}, "relaxation_volume_with_the_Fermi_level_at_the_conduction_band_Å3": {"HSE06": -43.6, "DD-r²SCAN": -42.1, "r²SCAN": -42.1}, "slopes_of_the_formation_energy": {"meV_per_%_of_biaxial_strain": {"(0 0 1)": {"HSE06": 204, "DD-r²SCAN": 203, "r²SCAN": 197}}, "meV_per_%_of_strain_under_uniaxial_stress": {"[1 0 0]": {"HSE06": 142, "DD-r²SCAN": 142, "r²SCAN": 137}, "[0 1 0]": {"HSE06": 58, "DD-r²SCAN": 57, "r²SCAN": 57}}}}, {"charge": -2, "net_spin_μB": 0, "structure_in_HSE06": {"point_group_within_0.04_Å": "m", "in_words": "One Sn has 4 As at 2.61 to 2.65 Å, and lies 0.15 Å from a site of In, which in the perfect crystal has 4 neighbours at a mean 2.62 Å. A site of In, which in the perfect crystal has 4 neighbours at a mean 2.62 Å, is empty, with 4 As at 2.23 to 2.24 Å from its middle. The host's other largest moves are As by 0.40 Å, As by 0.40 Å, As by 0.39 Å and As by 0.38 Å.", "nearest_atoms_Å": ["Sn -2.01 0.00 -0.04", "As 2.04 1.74 1.44", "As 2.04 -1.73 1.44", "As 3.75 0.00 -1.39", "As 0.25 0.00 -1.34", "As -2.10 2.05 1.62", "As -2.10 -2.05 1.62", "As -4.19 0.00 -1.54"]}, "Bader_charges_and_volumes_in_HSE06": "Sn +0.80 e and 25.1 Å³", "elastic_dipole_eV": {"HSE06": [-12.4, -12.6, -6.0, 0.0, -0.2, 0.0], "DD-r²SCAN": [-12.4, -12.6, -5.9, 0.0, -0.2, 0.0], "r²SCAN": [-12.4, -12.5, -6.0, 0.0, -0.2, 0.0]}, "relaxation_volume_Å3": {"HSE06": -26.1, "DD-r²SCAN": -25.2, "r²SCAN": -26.1}, "relaxation_volume_with_the_Fermi_level_at_the_conduction_band_Å3": {"HSE06": -59.4, "DD-r²SCAN": -57.1, "r²SCAN": -56.9}, "slopes_of_the_formation_energy": {"meV_per_%_of_biaxial_strain": {"(0 0 1)": {"HSE06": 193, "DD-r²SCAN": 193, "r²SCAN": 191}}, "meV_per_%_of_strain_under_uniaxial_stress": {"[1 0 0]": {"HSE06": 93, "DD-r²SCAN": 94, "r²SCAN": 93}, "[0 1 0]": {"HSE06": 96, "DD-r²SCAN": 96, "r²SCAN": 95}}}}], "levels": [{"transition": "(0/-1)", "above_the_valence_band_eV": {"HSE06": 0.21, "DD-r²SCAN": 0.21, "r²SCAN": 0.05}, "growth_of_its_distance_from_the_valence_band_meV_per_GPa": {"HSE06": -34, "DD-r²SCAN": -29, "r²SCAN": -22}, "growth_of_its_distance_from_the_conduction_band_meV_per_GPa": {"HSE06": 138, "DD-r²SCAN": 128, "r²SCAN": 118}}, {"transition": "(-1/-2)", "notes": ["In r²SCAN it lies outside the gap."], "above_the_valence_band_eV": {"HSE06": 0.45, "DD-r²SCAN": 0.47, "r²SCAN": 0.32}, "growth_of_its_distance_from_the_valence_band_meV_per_GPa": {"HSE06": 5, "DD-r²SCAN": 6, "r²SCAN": 4}, "growth_of_its_distance_from_the_conduction_band_meV_per_GPa": {"HSE06": 98, "DD-r²SCAN": 94, "r²SCAN": 92}}], "agreement_of_the_methods": "Each of the defect's volumes and slopes has 3 methods. Of the 18 that aren't close to zero, they agree on every sign, and their range is a median 4% of the largest size. They agree on the order of the charges' volumes.", "series_in_HSE06": {"hydrostatic_pressure": {"volume_change_%": [-1.5, 0.0, 1.5], "pressure_GPa": [1.0, 0.0, -0.92], "band_gap_eV": [0.708, 0.608, 0.509], "charge_0": {"change_in_formation_energy_meV": [-141, 0, 117], "mean_distance_from_Sn_to_its_4_nearest_As_Å": [2.624, 2.634, 2.645], "mean_distance_from_an_empty_site_of_In_to_its_neighbours_Å": [2.314, 2.365, 2.414]}, "charge_-1": {"change_in_formation_energy_meV": [-174, 0, 151], "mean_distance_from_Sn_to_its_4_nearest_As_Å": [2.622, 2.633, 2.643], "mean_distance_from_an_empty_site_of_In_to_its_neighbours_Å": [2.229, 2.269, 2.311]}, "charge_-2": {"change_in_formation_energy_meV": [-168, 0, 148], "mean_distance_from_Sn_to_its_4_nearest_As_Å": [2.624, 2.634, 2.645], "mean_distance_from_an_empty_site_of_In_to_its_neighbours_Å": [2.201, 2.236, 2.272]}, "(0/-1)_above_the_valence_band_eV": [0.178, 0.211, 0.245], "(-1/-2)_above_the_valence_band_eV": [0.46, 0.455, 0.451]}, "biaxial_strain_on_(0 0 1)": {"strain_%": [-2.0, -1.0, 0.0, 1.0, 2.0], "stress_GPa": [-2.12, -1.02, 0.0, 0.96, 1.85], "volume_change_per_unit_strain": 1.05, "band_gap_eV": [0.675, 0.645, 0.608, 0.566, 0.484], "rise_of_the_valence_top_beyond_its_mean_slope_meV": [7, 2, 0, 1, 41], "what_spin–orbit_coupling_would_add_to_that_rise_meV": [1, 0, 0, 0, -10], "charge_0": {"change_in_formation_energy_meV": [-386, -172, 0, 136, 241], "mean_distance_from_Sn_to_its_4_nearest_As_Å": [2.632, 2.632, 2.634, 2.637, 2.641], "mean_distance_from_an_empty_site_of_In_to_its_neighbours_Å": [2.29, 2.331, 2.365, 2.397, 2.428]}, "charge_-1": {"change_in_formation_energy_meV": [-466, -219, 0, 191, 267], "mean_distance_from_Sn_to_its_4_nearest_As_Å": [2.624, 2.628, 2.633, 2.637, 2.641], "mean_distance_from_an_empty_site_of_In_to_its_neighbours_Å": [2.226, 2.245, 2.269, 2.296, 2.365]}, "charge_-2": {"change_in_formation_energy_meV": [-435, -206, 0, 184, 274], "mean_distance_from_Sn_to_its_4_nearest_As_Å": [2.626, 2.63, 2.634, 2.639, 2.643], "mean_distance_from_an_empty_site_of_In_to_its_neighbours_Å": [2.202, 2.218, 2.236, 2.256, 2.276]}, "(0/-1)_above_the_valence_band_eV": [0.131, 0.164, 0.211, 0.265, 0.237], "(-1/-2)_above_the_valence_band_eV": [0.486, 0.468, 0.455, 0.448, 0.462]}, "uniaxial_stress_along_[1 0 0]_unless_another_is_named": {"strain_%": [-1.0, 0.0, 1.0], "stress_GPa": [-0.99, 0.0, 0.95], "volume_change_per_unit_strain": 0.52, "band_gap_eV": [0.587, 0.608, 0.552], "rise_of_the_valence_top_beyond_its_mean_slope_meV": [39, 0, 36], "what_spin–orbit_coupling_would_add_to_that_rise_meV": [-29, 0, -25], "charge_0": {"direction": ["[1 0 0]", null, "[0 1 0]"], "change_in_formation_energy_meV": [-106, 0, 43], "mean_distance_from_Sn_to_its_4_nearest_As_Å": [2.631, 2.634, 2.634], "mean_distance_from_an_empty_site_of_In_to_its_neighbours_Å": [2.352, 2.365, 2.381]}, "charge_-1": {"direction": ["[1 0 0]", null, "[0 1 0]"], "change_in_formation_energy_meV": [-189, 0, 18], "mean_distance_from_Sn_to_its_4_nearest_As_Å": [2.63, 2.633, 2.634], "mean_distance_from_an_empty_site_of_In_to_its_neighbours_Å": [2.256, 2.269, 2.28]}, "charge_-2": {"direction": ["[0 1 0]", null, "[1 0 0]"], "change_in_formation_energy_meV": [-178, 0, 18], "mean_distance_from_Sn_to_its_4_nearest_As_Å": [2.631, 2.634, 2.636], "mean_distance_from_an_empty_site_of_In_to_its_neighbours_Å": [2.228, 2.236, 2.246]}, "(0/-1)_above_the_valence_band_eV": [0.128, 0.211, 0.186], "(-1/-2)_above_the_valence_band_eV": [0.466, 0.455, 0.455]}}, "run_times": ["r²SCAN relaxation and search for lower states of the perfect supercell, in the DFT code (256 atoms): 312 s on 32 vCPUs (AMD EPYC).", "r²SCAN relaxation, in the DFT code, 5 runs (255 atoms): 467 to 899 s each on 32 vCPUs (AMD EPYC 9755).", "r²SCAN relaxation, in the DFT code (255 atoms): 535 s on 16 vCPUs (AMD EPYC 9755).", "HSE06 relaxation and search for lower states of the perfect supercell, in the DFT code (256 atoms): 104 s on one H200.", "HSE06 relaxation, in the DFT code, 2 runs (255 atoms): 35 to 48 s each on one H100.", "HSE06 relaxation and search for lower states, in the DFT code, 4 runs (255 atoms): 103 to 163 s each on one H100.", "HSE06 relaxations and searches for lower states under strain of the perfect supercell, in the DFT code, 4 runs (256 atoms): 194 to 353 s each on one H200.", "HSE06 relaxations and searches for lower states under strain, in the DFT code, 3 runs (255 atoms): 773 to 880 s each on one H100.", "DD-r²SCAN relaxation and search for lower states of the perfect supercell, in the DFT code (256 atoms): 133 s on one H200.", "DD-r²SCAN relaxation and search for lower states, in the DFT code, 3 runs (255 atoms): 125 to 169 s each on one H100.", "r²SCAN relaxation and search for lower states, in the DFT code, 3 runs (255 atoms): 518 to 1,535 s each on 32 vCPUs (AMD EPYC 9755)."]}